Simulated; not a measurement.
{"material": "Ia-3 In₂O₃(110) on Pnma GdAlO₃(100)", "family": "junctions of semiconductors and insulators", "design": {"substrate": "GdAlO3", "film": "In2O3", "fit": 1}, "method": "One abrupt interface between two stoichiometric slabs in vacuum, at 0 K, with the film strained to the substrate. Indices are on the axes of each space group's standard setting. Each crystal was relaxed beforehand in r²SCAN+rVV10 in VASP. The learned potential PET-MAD ranked its faces and endings, and with D3 chose the arrangement, and but for magnetic metals and some other magnets set the film's thinning and inner displacements and each slab's far face, which DFT holds as they are. r²SCAN+rVV10 in our DFT code (PAW, 480 eV, dipole correction) relaxed up to 6 Å on each side of the interface, and the same atoms of each slab alone, for up to three pairs of endings. The values are those of the pair with the highest work of separation less the cost of its two cuts, which is the potential's less what the bare slabs gain in DFT. Band edges are those of the unstrained bulk crystals in HSE06, plus any spin–orbit shift from r²SCAN in VASP, lined up by the atoms' potentials in each slab's middle, and followed to the interface along any field there.", "check_against_measurements": {"summary": "The valence offsets were compared with published measurements on 103 pairs, whatever face was measured, and the conduction offsets on 40, many of them derived from measured gaps. They were 0.91 and 0.93 eV off (root mean square). Half of the valence offsets were within 0.38 eV, but 19 missed by over 1 eV, and the worst by 3.9 eV. Sorted afterwards, those with a face that is said to be made neutral by a partly filled plane, or with a warning of a field, did no better than predicting no change, and those with a gap of over 6 eV were about 1.2 eV off. The work and the dipole are unchecked. About a fifth of the library was added after this comparison: most of its magnets, ordered alloys and semimetals, every crystal of over 24 atoms, and those with Pr, Nd or a noble gas.", "properties": {"valence offset": {"bar": "missed, with a mean error in a change of 0.92 eV, against a bar of 0.35 and 1.76 for predicting no change", "least_change_taken_as_resolved": "0.95 eV"}, "conduction offset": {"bar": "missed, with a mean error in a change of 0.70 eV, against a bar of 0.35 and 1.42 for predicting no change", "least_change_taken_as_resolved": "0.95 eV"}}}, "known_limit": "Where our DFT code holds a lanthanide's 4f shell in the core, it uses pslibrary's PAW files with an added f projector. That projector was set by agreement with VASP, so a repeat in VASP isn't wholly independent.", "warnings": ["The 4f electrons of Gd are held in the core, as for a trivalent atom, by pslibrary's PAW files with an added f projector that was set by agreement with VASP.", "Only those faces of In₂O₃ that have small cells were tried, so it may have one of lower energy.", "Nothing tests how far the two crystals would react in time, or whether this interface could be grown. Other faces, endings or oxygen contents can give very different values."], "substrate": {"formula": "GdAlO3", "space_group": "Pnma", "lattice_lengths_A": [5.278, 7.403, 5.214], "face": "(100)", "cells_in_the_ending": 1, "outer_planes_before_relaxing": "O₂, GdAl₂O₂ at 1.1 Å, Gd at 1.3 Å, O₂ at 2.3 Å", "on_the_relaxed_bare_face": "each element's outermost atom lies at a depth of 0.0 Å for O, 0.7 Å for Gd and 1.0 Å for Al", "hse06_gap_eV": 6.84, "r2scan_rvv10_gap_without_spin_orbit_coupling_eV": 5.81, "spin_orbit_coupling_included": true, "bare_ionisation_energy_eV": 7.83, "bare_electron_affinity_eV": 0.99}, "film": {"formula": "In2O3", "space_group": "Ia-3", "lattice_lengths_A": [10.15, 10.15, 10.15], "face": "(110)", "cells_in_the_ending": 1, "outer_planes_before_relaxing": "InO₃, In₃O₂ at 0.4 Å, O at 0.6 Å, In₃O₃ at 2.0 Å", "on_the_relaxed_bare_face": "each element's outermost atom lies at a depth of 0.0 Å for O and 0.3 Å for In", "note": "The lattice lengths are the unstrained crystal's, and the bare levels the strained film's.", "hse06_gap_eV": 2.6, "r2scan_rvv10_gap_without_spin_orbit_coupling_eV": 1.61, "spin_orbit_coupling_included": true, "bare_ionisation_energy_eV": 7.18, "bare_electron_affinity_eV": 4.58}, "fit": "1 cell of In₂O₃(110) on 2 of GdAlO₃(100), with [1-11] along [01-1], in 77.2 Å² and 260 atoms; the film is strained by +3.1% and +2.7% in the plane and −2.5% along its normal", "values": {"valence_offset_eV": 0.72, "conduction_offset_eV": -3.52, "work_of_separation_J_per_m2": 1.91, "shortest_distance_across_A": 2.09, "interface_dipole_eV": 0.07, "alignment": "straddling (type I), with the lower conduction edge in In₂O₃ and the higher valence edge in In₂O₃"}, "standard_errors": {"work_of_separation_J_per_m2": 0.02, "valence_offset_eV": 0.04, "conduction_offset_eV": 0.04, "interface_dipole_eV": 0.01}, "definitions": {"valence_offset_eV": "The film's valence edge less the substrate's.", "conduction_offset_eV": "The film's conduction edge less the substrate's.", "work_of_separation_J_per_m2": "The energy to part the interface into two relaxed slabs, with the film still strained.", "shortest_distance_across_A": "The shortest distance between an atom of the substrate and one of the film.", "interface_dipole_eV": "How far joining raises the film's levels against the substrate's, from where a common vacuum level puts them.", "standard_errors": "Rough allowances for tied endings, a field in a slab, charge in r²SCAN's bands or a semimetal's gap on the k-mesh. They aren't statistical, and leave out the method's own error."}, "search": ["the learned potential PET-MAD, with D3's dispersion, relaxed 32 placings of 2 pairs of endings, and has a work of separation of 1.95 J/m² for this one", "GdAlO₃ ends, before relaxing and in one cell of its face, in O₂, GdAl₂O₂ at 1.1 Å, Gd at 1.3 Å, O₂ at 2.3 Å", "In₂O₃ ends, before relaxing and in one cell of its face, in InO₃, In₃O₂ at 0.4 Å, O at 0.6 Å, In₃O₃ at 2.0 Å", "the potential has no spin, and was given Y in place of Gd"], "other_endings": ["in the same DFT with In₂O₃ ending in In₃O₃, InO₃ at 0.4 Å, InO₃ at 1.8 Å, In₃O₂ at 2.1 Å, which ranks 0.04 J/m² behind: valence offset +0.79 eV, conduction offset −3.44 eV, dipole +0.09 eV and work of separation 1.87 J/m², with a bare ionisation energy of 7.13 eV for In₂O₃ and In–O nearest across (its joined cell's furthest atom, of In, moved 0.47 Å)", "another pair of endings ties with the first, in this ranking or in the potential's alone, so its values could have come first"], "bonding": "shortest distance across 2.09 Å (In–O, the film's atom first); contacts within 1.17 times their covalent radii and 0.7 Å of both atoms' shortest: In–O 5.2 per nm² at 2.09–2.15 Å, O–Gd 3.9 per nm² at 2.21–2.37 Å", "structure": {"cell_A": [[5.214, 7.403, 0.0], [-5.214, 7.403, 0.0], [0.0, 0.0, 53.76]], "symbols": "O O Gd O Al Al O Gd O O O O Gd O Al Al O Gd O O O O Gd O Al Al O Gd O O O O Gd O Al Al O Gd O O O O Gd O Al Al O Gd O O O O Gd O Al Al O Gd O O O O Gd O Al Al O Gd O O O O Gd O Al Al O Gd O O O O Gd O Al Al O Gd O O O O Gd O Al Al O Gd O O O O Gd O Al Al O Gd O O O O Gd O Al Al O Gd O O O O Gd O Al Al O Gd O O O O Gd O Al Al O Gd O O In O O O In In O O O In O O In O In In O In O O In O O O In In O O O In O O In O In In O In O O In O O O In In O O O In O O In O In In O In O O In O O O In In O O O In O O In O In In O In O O In O O O In In O O O In O O In O In In O In O O In O O O In In O O O In O O In O In In O In O O", "substrate_atoms": 140, "positions_from_the_learned_potential_A": [[-1.66, 10.99, 7.4], [-1.65, 7.52, 7.4], [2.77, 5.55, 8.08], [0.44, 1.85, 8.13], [5.09, 7.5, 8.4], [-0.12, 3.61, 8.4], [-0.23, 12.96, 8.35], [-2.57, 9.26, 8.46], [1.51, 4.0, 9.34], [1.51, 7.11, 9.34], [-1.05, 10.79, 9.94], [-1.05, 7.71, 9.94], [0.11, 5.55, 10.68], [-3.04, 9.25, 10.84], [-2.61, 7.42, 10.93], [-2.61, 11.09, 10.93], [3.03, 5.55, 11.01], [-0.04, 9.25, 11.24], [1.1, 4.01, 12.05], [1.1, 7.09, 12.05], [-1.54, 10.79, 12.5], [-1.54, 7.72, 12.5], [2.56, 5.55, 13.37], [0.4, 1.85, 13.5], [0.0, 0.0, 13.58], [0.0, 3.7, 13.58], [-0.4, 12.95, 13.67], [-2.56, 9.25, 13.8], [1.49, 4.0, 14.71], [1.49, 7.1, 14.71], [-1.12, 10.8, 15.09], [-1.12, 7.7, 15.09], [0.05, 5.55, 16.01], [-3.0, 9.25, 16.14], [-2.61, 7.4, 16.22], [-2.61, 11.1, 16.22], [3.0, 5.55, 16.3], [-0.05, 9.25, 16.44], [1.12, 4.0, 17.35], [1.12, 7.1, 17.35], [-1.49, 10.8, 17.73], [-1.49, 7.7, 17.73], [2.56, 5.55, 18.65], [0.4, 1.85, 18.78], [0.0, 0.0, 18.86], [0.0, 3.7, 18.86], [-0.4, 12.95, 18.94], [-2.56, 9.25, 19.08], [1.55, 4.01, 19.92], [1.54, 7.09, 19.93], [-1.09, 10.78, 20.39], [-1.08, 7.69, 20.43], [-0.01, 5.56, 21.21], [-3.01, 9.24, 21.37], [-2.62, 7.37, 21.54], [-2.6, 11.09, 21.48], [3.05, 5.55, 21.58], [-0.05, 9.26, 21.74], [1.06, 4.01, 22.46], [1.06, 7.1, 22.48], [-1.56, 10.78, 23.12], [-1.56, 7.66, 23.19], [2.54, 5.54, 23.84], [0.27, 1.89, 24.0], [0.02, 14.73, 23.94], [0.11, 3.76, 23.97], [-0.52, 12.96, 24.16], [-2.67, 9.21, 24.51], [1.62, 3.85, 25.04], [1.6, 7.2, 25.09], [-1.66, 3.58, 7.4], [3.56, 7.52, 7.4], [-2.44, 5.55, 8.08], [0.44, 9.25, 8.13], [-0.12, 7.5, 8.4], [-0.12, 11.01, 8.4], [-0.23, 5.55, 8.35], [2.64, 9.26, 8.46], [1.51, 11.4, 9.34], [-3.7, 7.11, 9.34], [-1.05, 3.39, 9.94], [4.16, 7.71, 9.94], [0.11, 12.96, 10.68], [2.17, 9.25, 10.84], [2.6, 7.42, 10.93], [2.6, 11.09, 10.93], [-2.19, 5.55, 11.01], [-0.04, 1.85, 11.24], [1.1, 11.42, 12.05], [-4.12, 7.09, 12.05], [-1.54, 3.39, 12.5], [3.68, 7.72, 12.5], [-2.66, 5.55, 13.37], [0.4, 9.25, 13.5], [0.0, 7.4, 13.58], [-0.0, 11.1, 13.58], [-0.4, 5.55, 13.67], [2.66, 9.25, 13.8], [1.49, 11.4, 14.71], [-3.73, 7.1, 14.71], [-1.12, 3.4, 15.09], [4.1, 7.7, 15.09], [0.05, 12.95, 16.01], [2.21, 9.25, 16.14], [2.61, 7.4, 16.22], [2.61, 11.1, 16.22], [-2.21, 5.55, 16.3], [-0.05, 1.85, 16.44], [1.12, 11.4, 17.35], [-4.1, 7.1, 17.35], [-1.49, 3.4, 17.73], [3.73, 7.7, 17.73], [-2.66, 5.55, 18.65], [0.4, 9.25, 18.78], [0.0, 7.4, 18.86], [-0.0, 11.1, 18.86], [-0.4, 5.55, 18.94], [2.66, 9.25, 19.08], [1.54, 11.43, 19.94], [-3.67, 7.09, 19.93], [-1.08, 3.42, 20.43], [4.12, 7.72, 20.39], [0.08, 12.95, 21.2], [2.2, 9.27, 21.36], [2.61, 7.42, 21.5], [-2.62, 3.73, 21.57], [-2.21, 5.55, 21.61], [-0.05, 1.85, 21.73], [0.99, 11.35, 22.47], [-4.24, 7.17, 22.44], [-1.6, 3.45, 23.25], [3.61, 7.73, 23.15], [-2.5, 5.56, 24.39], [0.29, 9.21, 24.05], [0.11, 7.33, 23.98], [0.04, 11.21, 23.97], [-0.3, 5.55, 24.17], [2.49, 9.3, 24.65], [1.41, 11.27, 25.12], [-3.77, 7.28, 25.02], [-0.81, 8.84, 46.08], [5.03, 7.56, 46.29], [0.54, 3.72, 46.36], [-2.11, 7.12, 46.19], [-0.71, 5.49, 46.03], [-0.57, 12.92, 46.07], [-2.16, 3.93, 46.06], [0.6, 7.32, 46.1], [-0.03, 10.84, 46.13], [-0.93, 2.18, 45.92], [2.96, 5.39, 44.85], [-2.23, 9.43, 44.68], [-3.65, 7.62, 44.78], [2.57, 9.05, 44.55], [1.6, 3.68, 44.51], [1.61, 11.04, 44.56], [0.67, 13.05, 44.37], [1.65, 7.1, 44.27], [0.24, 5.36, 44.09], [0.26, 1.91, 44.14], [-1.03, 12.64, 42.93], [-2.16, 3.94, 42.89], [-2.6, 7.32, 42.91], [0.2, 10.74, 42.86], [-1.35, 9.23, 42.69], [3.82, 9.22, 42.73], [0.2, 7.73, 42.65], [2.62, 3.74, 42.56], [3.06, 7.07, 42.58], [-1.05, 5.8, 42.49], [0.21, 1.69, 41.31], [0.16, 13.09, 41.25], [1.61, 11.33, 41.22], [0.58, 5.36, 41.05], [1.58, 7.37, 40.99], [-3.63, 7.37, 40.99], [2.58, 9.38, 40.93], [1.55, 3.41, 40.76], [-2.21, 9.05, 40.73], [-2.26, 5.64, 40.67], [-1.02, 1.55, 39.46], [0.12, 7.65, 39.4], [0.55, 11.02, 39.41], [2.97, 7.04, 39.32], [-0.7, 12.92, 39.24], [-0.66, 5.52, 39.24], [-2.25, 11.4, 39.16], [-4.66, 7.43, 39.07], [0.12, 3.38, 39.08], [-1.02, 9.48, 39.02], [-2.26, 5.39, 37.8], [3.0, 9.4, 37.75], [1.55, 7.63, 37.72], [-2.63, 9.06, 37.55], [1.58, 11.07, 37.49], [1.58, 3.67, 37.49], [0.58, 5.68, 37.43], [-3.6, 7.11, 37.26], [0.16, 12.74, 37.23], [0.21, 9.35, 37.18], [-1.04, 5.26, 35.96], [-2.17, 11.36, 35.9], [2.61, 7.31, 35.91], [0.19, 3.34, 35.82], [3.87, 9.22, 35.74], [-1.39, 9.22, 35.74], [0.19, 0.29, 35.66], [-2.61, 3.72, 35.57], [-2.17, 7.09, 35.58], [-1.04, 13.19, 35.52], [0.21, 9.09, 34.31], [0.16, 5.69, 34.25], [1.61, 3.93, 34.22], [0.58, 12.76, 34.05], [-3.63, 7.37, 33.99], [1.58, 7.37, 33.99], [-2.64, 9.38, 33.93], [1.55, 10.81, 33.76], [3.0, 9.05, 33.73], [2.96, 5.64, 33.68], [-1.02, 8.96, 32.46], [0.12, 0.25, 32.4], [0.55, 3.61, 32.41], [-2.24, 7.04, 32.33], [-0.7, 5.52, 32.24], [-0.66, 12.92, 32.24], [-2.25, 4.0, 32.16], [0.55, 7.43, 32.07], [0.12, 10.78, 32.08], [-1.02, 2.08, 32.02], [2.96, 5.41, 30.8], [-2.22, 9.39, 30.76], [-3.66, 7.64, 30.74], [2.59, 9.05, 30.52], [1.59, 3.67, 30.54], [1.59, 11.05, 30.5], [0.62, 13.07, 30.46], [1.61, 7.1, 30.3], [0.15, 5.35, 30.24], [0.2, 1.95, 30.14], [-0.99, 12.67, 29.0], [-2.17, 3.92, 28.86], [-2.58, 7.34, 28.92], [0.21, 10.72, 28.83], [-1.35, 9.24, 28.72], [3.8, 9.22, 28.66], [0.16, 7.72, 28.68], [-2.54, 11.11, 28.66], [3.07, 7.1, 28.59], [-1.06, 5.76, 28.48], [0.16, 1.72, 27.24], [0.23, 13.1, 27.37], [1.57, 11.43, 27.27], [0.64, 5.34, 27.3], [1.54, 7.26, 27.17], [-3.74, 7.37, 27.14], [2.38, 9.31, 26.86], [1.37, 3.41, 27.1], [-2.26, 9.14, 26.64], [-2.25, 5.66, 26.6]], "relaxed_positions_A": [[-1.66, 10.99, 7.4], [-1.65, 7.52, 7.4], [2.77, 5.55, 8.08], [0.44, 1.85, 8.13], [5.09, 7.5, 8.4], [-0.12, 3.61, 8.4], [-0.23, 12.96, 8.35], [-2.57, 9.26, 8.46], [1.51, 4.0, 9.34], [1.51, 7.11, 9.34], [-1.05, 10.79, 9.94], [-1.05, 7.71, 9.94], [0.11, 5.55, 10.68], [-3.04, 9.25, 10.84], [-2.61, 7.42, 10.93], [-2.61, 11.09, 10.93], [3.03, 5.55, 11.01], [-0.04, 9.25, 11.24], [1.1, 4.01, 12.05], [1.1, 7.09, 12.05], [-1.54, 10.79, 12.5], [-1.54, 7.72, 12.5], [2.56, 5.55, 13.37], [0.4, 1.85, 13.5], [0.0, 0.0, 13.58], [0.0, 3.7, 13.58], [-0.4, 12.95, 13.67], [-2.56, 9.25, 13.8], [1.49, 4.0, 14.71], [1.49, 7.1, 14.71], [-1.12, 10.8, 15.09], [-1.12, 7.7, 15.09], [0.05, 5.55, 16.01], [-3.0, 9.25, 16.14], [-2.61, 7.4, 16.22], [-2.61, 11.1, 16.22], [3.0, 5.55, 16.3], [-0.05, 9.25, 16.44], [1.12, 4.0, 17.35], [1.12, 7.1, 17.35], [-1.49, 10.8, 17.73], [-1.49, 7.7, 17.73], [2.56, 5.55, 18.65], [0.4, 1.85, 18.78], [0.0, 0.0, 18.86], [0.0, 3.7, 18.86], [-0.4, 12.95, 18.94], [-2.56, 9.25, 19.08], [1.51, 3.99, 19.96], [1.51, 7.11, 19.97], [-1.11, 10.8, 20.4], [-1.1, 7.68, 20.42], [-0.0, 5.56, 21.23], [-2.98, 9.24, 21.43], [-2.62, 7.38, 21.55], [-2.6, 11.09, 21.49], [3.01, 5.55, 21.58], [-0.05, 9.25, 21.75], [1.08, 3.99, 22.52], [1.09, 7.12, 22.54], [-1.54, 10.81, 23.13], [-1.53, 7.64, 23.18], [2.55, 5.54, 23.87], [0.24, 1.88, 24.08], [0.04, 14.74, 23.99], [0.11, 3.76, 24.01], [-0.47, 12.96, 24.19], [-2.65, 9.22, 24.53], [1.6, 3.85, 25.09], [1.58, 7.21, 25.14], [-1.66, 3.58, 7.4], [3.56, 7.52, 7.4], [-2.44, 5.55, 8.08], [0.44, 9.25, 8.13], [-0.12, 7.5, 8.4], [-0.12, 11.01, 8.4], [-0.23, 5.55, 8.35], [2.64, 9.26, 8.46], [1.51, 11.4, 9.34], [-3.7, 7.11, 9.34], [-1.05, 3.39, 9.94], [4.16, 7.71, 9.94], [0.11, 12.96, 10.68], [2.17, 9.25, 10.84], [2.6, 7.42, 10.93], [2.6, 11.09, 10.93], [-2.19, 5.55, 11.01], [-0.04, 1.85, 11.24], [1.1, 11.42, 12.05], [-4.12, 7.09, 12.05], [-1.54, 3.39, 12.5], [3.68, 7.72, 12.5], [-2.66, 5.55, 13.37], [0.4, 9.25, 13.5], [0.0, 7.4, 13.58], [0.0, 11.1, 13.58], [-0.4, 5.55, 13.67], [2.66, 9.25, 13.8], [1.49, 11.4, 14.71], [-3.73, 7.1, 14.71], [-1.12, 3.4, 15.09], [4.1, 7.7, 15.09], [0.05, 12.95, 16.01], [2.21, 9.25, 16.14], [2.61, 7.4, 16.22], [2.61, 11.1, 16.22], [-2.21, 5.55, 16.3], [-0.05, 1.85, 16.44], [1.12, 11.4, 17.35], [-4.1, 7.1, 17.35], [-1.49, 3.4, 17.73], [3.73, 7.7, 17.73], [-2.66, 5.55, 18.65], [0.4, 9.25, 18.78], [0.0, 7.4, 18.86], [0.0, 11.1, 18.86], [-0.4, 5.55, 18.94], [2.66, 9.25, 19.08], [1.5, 11.4, 19.97], [-3.7, 7.11, 19.96], [-1.1, 3.43, 20.43], [4.11, 7.7, 20.4], [0.07, 12.95, 21.23], [2.23, 9.26, 21.42], [2.61, 7.42, 21.51], [-2.61, 3.72, 21.57], [-2.24, 5.55, 21.63], [-0.06, 1.85, 21.75], [1.04, 11.34, 22.55], [-4.19, 7.17, 22.51], [-1.57, 3.45, 23.23], [3.64, 7.71, 23.16], [-2.55, 5.56, 24.3], [0.25, 9.21, 24.12], [0.11, 7.32, 24.02], [0.05, 11.2, 24.02], [-0.31, 5.55, 24.2], [2.5, 9.29, 24.66], [1.41, 11.25, 25.18], [-3.77, 7.29, 25.08], [-0.8, 8.84, 46.13], [5.03, 7.57, 46.33], [0.54, 3.72, 46.41], [-2.11, 7.12, 46.24], [-0.71, 5.49, 46.07], [-0.57, 12.92, 46.12], [-2.15, 3.93, 46.11], [0.6, 7.32, 46.15], [-0.03, 10.84, 46.18], [-0.93, 2.18, 45.97], [2.97, 5.39, 44.9], [-2.22, 9.43, 44.73], [-3.65, 7.62, 44.83], [2.58, 9.05, 44.6], [1.6, 3.68, 44.56], [1.61, 11.04, 44.61], [0.67, 13.06, 44.42], [1.65, 7.1, 44.32], [0.24, 5.36, 44.14], [0.26, 1.91, 44.19], [-1.03, 12.64, 42.98], [-2.16, 3.94, 42.94], [-2.6, 7.32, 42.95], [0.2, 10.74, 42.9], [-1.35, 9.23, 42.74], [3.82, 9.22, 42.78], [0.2, 7.73, 42.7], [2.62, 3.75, 42.61], [3.06, 7.07, 42.63], [-1.05, 5.8, 42.53], [0.21, 1.69, 41.35], [0.16, 13.1, 41.3], [1.61, 11.34, 41.27], [0.59, 5.36, 41.1], [1.58, 7.37, 41.04], [-3.63, 7.37, 41.04], [2.58, 9.38, 40.98], [1.55, 3.41, 40.81], [-2.21, 9.05, 40.78], [-2.26, 5.65, 40.72], [-1.02, 1.56, 39.51], [0.12, 7.65, 39.45], [0.56, 11.02, 39.46], [2.97, 7.04, 39.37], [-0.7, 12.92, 39.29], [-0.66, 5.52, 39.29], [-2.25, 11.4, 39.2], [-4.66, 7.43, 39.12], [0.12, 3.38, 39.13], [-1.01, 9.49, 39.07], [-2.26, 5.4, 37.85], [3.0, 9.4, 37.8], [1.55, 7.63, 37.77], [-2.63, 9.06, 37.6], [1.58, 11.07, 37.54], [1.58, 3.67, 37.54], [0.58, 5.68, 37.48], [-3.6, 7.11, 37.31], [0.16, 12.75, 37.28], [0.21, 9.35, 37.23], [-1.04, 5.26, 36.01], [-2.17, 11.36, 35.95], [2.61, 7.31, 35.96], [0.2, 3.34, 35.87], [3.87, 9.23, 35.79], [-1.39, 9.23, 35.79], [0.19, 0.3, 35.7], [-2.61, 3.72, 35.62], [-2.17, 7.09, 35.63], [-1.03, 13.19, 35.57], [0.21, 9.09, 34.36], [0.16, 5.69, 34.3], [1.61, 3.93, 34.27], [0.59, 12.76, 34.1], [-3.63, 7.37, 34.04], [1.58, 7.37, 34.04], [-2.63, 9.38, 33.98], [1.55, 10.81, 33.81], [3.01, 9.05, 33.78], [2.96, 5.65, 33.72], [-1.02, 8.96, 32.51], [0.12, 0.25, 32.45], [0.56, 3.62, 32.46], [-2.24, 7.04, 32.37], [-0.7, 5.52, 32.29], [-0.66, 12.92, 32.29], [-2.25, 4.0, 32.2], [0.56, 7.43, 32.12], [0.12, 10.79, 32.13], [-1.01, 2.08, 32.07], [2.97, 5.41, 30.86], [-2.22, 9.39, 30.82], [-3.66, 7.65, 30.78], [2.59, 9.05, 30.58], [1.58, 3.68, 30.58], [1.6, 11.05, 30.54], [0.62, 13.08, 30.52], [1.61, 7.1, 30.35], [0.15, 5.35, 30.29], [0.2, 1.95, 30.21], [-0.99, 12.66, 29.04], [-2.16, 3.92, 28.91], [-2.57, 7.34, 28.98], [0.21, 10.72, 28.89], [-1.35, 9.24, 28.77], [3.8, 9.21, 28.71], [0.16, 7.72, 28.74], [-2.53, 11.11, 28.72], [3.08, 7.1, 28.65], [-1.06, 5.76, 28.5], [0.19, 1.71, 27.33], [0.21, 13.1, 27.42], [1.58, 11.44, 27.31], [0.67, 5.34, 27.38], [1.54, 7.27, 27.23], [-3.72, 7.35, 27.19], [2.4, 9.31, 26.92], [1.38, 3.4, 27.14], [-2.23, 9.15, 26.7], [-2.25, 5.66, 26.64]], "largest_force_eV_per_A": 0.024}, "run_times": ["structure search with the learned potential PET-MAD and D3 (260 atoms): 1,490 s on 16 vCPUs (AMD EPYC).", "r²SCAN+rVV10 potentials and edges of a bulk crystal in our DFT code (20 atoms): 5 s on 16 vCPUs (AMD EPYC).", "HSE06 band edges of a bulk crystal in our DFT code (20 atoms): 28 s on 16 vCPUs (AMD EPYC).", "r²SCAN+rVV10 potentials and edges of a bulk crystal in our DFT code (40 atoms): 42 s on 16 vCPUs (Intel Xeon).", "HSE06 band edges of a bulk crystal in our DFT code (40 atoms): 15 s on 60 vCPUs (AMD EPYC).", "r²SCAN+rVV10 relaxation of a slab in our DFT code, 5 runs (140 to 260 atoms): 572 to 4,936 s each on 16 vCPUs (AMD EPYC, Intel Xeon).", "r²SCAN+rVV10 single point of a slab in our DFT code, 2 runs (260 atoms): 827 to 1,388 s each on 60 vCPUs (AMD EPYC, Intel Xeon).", "r²SCAN+rVV10 single point of a slab in our DFT code (140 atoms): 639 s on 16 vCPUs (Intel Xeon).", "r²SCAN+rVV10 relaxation of a slab in our DFT code, 2 runs (120 atoms): 64 s each on 16 vCPUs (AMD EPYC).", "r²SCAN+rVV10 single point of a slab in our DFT code, 2 runs (120 atoms): 121 to 145 s each on 16 vCPUs (AMD EPYC)."]}